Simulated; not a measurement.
{"formula": "LaGd3V4O16", "space_group": "C222", "property": "effective masses", "method": {"name": "r²SCAN without spin–orbit coupling or phonons, as the bare bands' conductivity masses, averaged over each edge's carriers at 300 K", "program": "The DFT code and BoltzTraP2 26.3.1", "known_error": "We have no test on magnets or on bands as narrow as its holes', whose masses depend strongly on the functional, and whose real carriers often hop as small polarons."}, "notes": ["A carrier's mass is the harmonic mean over directions.", "The distance to the next band is the least at one k-point, among the states within 0.1 eV of the edge.", "A density-of-states mass is that of one band with both spins which would hold as many carriers.", "Spin–orbit coupling on its heavy atoms can change the masses markedly.", "The moments are held in their order, which a real crystal may have lost at 300 K. Another order, even of nearly the same energy, can halve or double a heavy mass.", "The calculated cell is nearly 2 copies of a smaller one. That folds the bands, so the next band can be the same one, brought from another wavevector.", "The remaining notes are on the crystal's structure and ground state.", "In a wide-gap oxide of Ti, V, Nb, Ta, Mo or W, the gap in r²SCAN is typically 0 to 15% below the measured edge of absorption, by our tests.", "r²SCAN can choose the wrong magnetic order, or give one to a crystal that really has none."], "caution": "The crystal's structure or ground state is in some doubt; see the notes after the results.", "values": {"electron_mass_mₑ": 1.3, "electron_masses_by_direction_mₑ": {"along a": 1.1, "along b": 1.4, "along c": 1.4}, "electron_density_of_states_mass_mₑ": 0.92, "effective_density_of_conduction_states_at_300_K_per_cm3": 2.2e+19, "distance_to_the_next_conduction_band_of_its_spin_eV": 0.32, "distance_to_the_conduction_bottom_of_the_other_spin_eV": 0.03, "hole_mass_mₑ": 4.6, "hole_masses_by_direction_mₑ": {"along b": 3.5, "along c": 4.1, "along a": 7.5}, "hole_density_of_states_mass_mₑ": 8.1, "effective_density_of_valence_states_at_300_K_per_cm3": 5.8e+20, "distance_to_the_next_valence_band_of_its_spin_eV": 0.0, "distance_to_the_valence_top_of_the_other_spin_eV": 0.0}, "structure": {"cell": {"a": 6.395, "b": 10.269, "c": 10.31}, "sites": [["La", "2a", 0, 0, 0], ["Gd", "2c", 0.5, 0, 0.5], ["Gd", "4k", 0.25, 0.25, 0.2538], ["V", "2b", 0, 0.5, 0], ["V", "2d", 0, 0, 0.5], ["V", "4k", 0.25, 0.25, 0.7427], ["O", "8l", 0.0771, 0.1618, 0.8329], ["O", "8l", 0.0783, 0.3416, 0.654], ["O", "8l", 0.1658, 0.4076, 0.0919], ["O", "8l", 0.1705, 0.0907, 0.4095]], "relaxed_in": "r²SCAN", "starting_structure": "a guess, made by putting other elements into another crystal's structure, and relaxing or resizing it with learned potentials"}, "ground_state": {"method": "r²SCAN", "program": "dft", "energy_above_hull_meV_per_atom": 5, "magnetic_order": "ferrimagnetic", "kind_of_order_is_decided_in_this_method": false}, "notes_on_the_results": {"notes": ["The remaining notes are on the crystal's structure and ground state.", "The magnetic order is undecided, since the lowest states are too close to rank with confidence."]}, "run_times": {"this_property": ["r²SCAN single point with band energies, 7 runs (24 atoms, 120 k-points, spin-polarised): from 36 s (bands at 32 k-points) to 5.0 min (bands at 320 k-points) on 16 vCPUs (Intel Xeon), summing to 17 min.", "BoltzTraP2, band interpolation and Boltzmann transport (24 atoms, 20 bands, 470 irreducible k-points): 15 s on 4 vCPUs (AMD EPYC).", "Together these used 4.5 vCPU-hours."]}}